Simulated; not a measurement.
{"material": "Cmc2₁ Bi₂GeO₅(100) on Pnma CaMnO₃(010)", "family": "junctions of semiconductors and insulators", "design": {"substrate": "CaMnO3", "film": "Bi2GeO5", "fit": 1}, "method": "One abrupt interface between two stoichiometric slabs in vacuum, at 0 K, with the film strained to the substrate. Indices are on the axes of each space group's standard setting. Each crystal was relaxed beforehand in r²SCAN+rVV10 in VASP. The learned potential PET-MAD ranked its faces and endings, and with D3 chose the arrangement, and but for magnetic metals and some other magnets set the film's thinning and inner displacements and each slab's far face, which DFT holds as they are. r²SCAN+rVV10 in our DFT code (PAW, 480 eV, dipole correction) relaxed up to 6 Å on each side of the interface, and the same atoms of each slab alone, for up to three pairs of endings. The values are those of the pair with the highest work of separation less the cost of its two cuts, which is the potential's less what the bare slabs gain in DFT. Band edges are those of the unstrained bulk crystals in HSE06, plus any spin–orbit shift, lined up by the atoms' potentials in each slab's middle, and followed to the interface along any field there. The spin–orbit shifts of Bi₂GeO₅ are HSE06's own, on that build. They're how far the whole zone's edges move, against the mean potential, when the coupling is turned on.", "check_against_measurements": {"summary": "The valence offsets were compared with published measurements on 103 pairs, whatever face was measured, and the conduction offsets on 40, many of them derived from measured gaps. They were 0.91 and 0.93 eV off (root mean square). Half of the valence offsets were within 0.38 eV, but 19 missed by over 1 eV, and the worst by 3.9 eV. Sorted afterwards, those with a face that is said to be made neutral by a partly filled plane, or with a warning of a field, did no better than predicting no change, and those with a gap of over 6 eV were about 1.2 eV off. The work and the dipole are unchecked. About a fifth of the library was added after this comparison: most of its magnets, ordered alloys and semimetals, every crystal of over 24 atoms, and those with Pr, Nd or a noble gas.", "properties": {"valence offset": {"bar": "missed, with a mean error in a change of 0.92 eV, against a bar of 0.35 and 1.76 for predicting no change", "least_change_taken_as_resolved": "0.95 eV"}, "conduction offset": {"bar": "missed, with a mean error in a change of 0.70 eV, against a bar of 0.35 and 1.42 for predicting no change", "least_change_taken_as_resolved": "0.95 eV"}}}, "known_limit": "Our DFT code often warns that a k-mesh, which is shifted off Γ, lacks the crystal's symmetry. For 107 bulk crystals with that warning, the HSE06 gaps were within 0.1 eV of VASP's. Its effect on the slabs is untested.", "warnings": ["Real CaMnO₃ has another antiferromagnetic order than this one.", "HSE06 can miss a magnet's gap by over 1 eV. It makes those of iron(III)'s and chromium(III)'s oxides too wide, and those of manganese(II)'s compounds too narrow.", "Nothing tests how far the two crystals would react in time, or whether this interface could be grown. Other faces, endings or oxygen contents can give very different values."], "caution": "Some of these results are doubtful; see the notes after them.", "substrate": {"formula": "CaMnO3", "space_group": "Pnma", "lattice_lengths_A": [5.281, 7.41, 5.243], "face": "(010)", "cells_in_the_ending": 1, "outer_planes_before_relaxing": "Mn₂O₂, O₂ at 0.5 Å, Ca₂O₂ at 2.1 Å", "on_the_relaxed_bare_face": "each element's outermost atom lies at a depth of 0.0 Å for O, 0.3 Å for Mn and 2.0 Å for Ca", "space_group_note": "The group is that without the spins. The cell was relaxed in a magnetic order of lower symmetry.", "hse06_gap_eV": 1.91, "r2scan_rvv10_gap_without_spin_orbit_coupling_eV": 1.12, "spin_orbit_coupling_included": false, "bare_ionisation_energy_eV": 8.33, "bare_electron_affinity_eV": 6.42}, "film": {"formula": "Bi2GeO5", "space_group": "Cmc2_1", "lattice_lengths_A": [15.671, 5.484, 5.356], "face": "(100)", "cells_in_the_ending": 1, "outer_planes_before_relaxing": "O₂, Bi₂ at 1.3 Å, O₂ at 2.4 Å (the cut goes through a plane of O₄, and leaves it partly filled, with O₂)", "on_the_relaxed_bare_face": "each element's outermost atom lies at a depth of 0.0 Å for O, 0.0 Å for Bi and 2.0 Å for Ge", "note": "The lattice lengths are the unstrained crystal's, and the bare levels the strained film's.", "hse06_gap_eV": 3.43, "r2scan_rvv10_gap_without_spin_orbit_coupling_eV": 2.92, "spin_orbit_coupling_included": true, "bare_ionisation_energy_eV": 4.38, "bare_electron_affinity_eV": 0.95}, "fit": "1 cell of Bi₂GeO₅(100) on 1 of CaMnO₃(010), with [001] along [001], in 27.7 Å² and 108 atoms; the film is strained by −2.1% and −3.7% in the plane and +2.6% along its normal", "values": {"valence_offset_eV": 0.37, "conduction_offset_eV": 1.89, "work_of_separation_J_per_m2": 2.42, "shortest_distance_across_A": 1.89, "interface_dipole_eV": -3.58, "alignment": "staggered (type II), with the lower conduction edge in CaMnO₃ and the higher valence edge in Bi₂GeO₅"}, "standard_errors": {}, "definitions": {"valence_offset_eV": "The film's valence edge less the substrate's.", "conduction_offset_eV": "The film's conduction edge less the substrate's.", "work_of_separation_J_per_m2": "The energy to part the interface into two relaxed slabs, with the film still strained.", "shortest_distance_across_A": "The shortest distance between an atom of the substrate and one of the film.", "interface_dipole_eV": "How far joining raises the film's levels against the substrate's, from where a common vacuum level puts them."}, "search": ["the learned potential PET-MAD, with D3's dispersion, relaxed 32 placings of 2 pairs of endings, and has a work of separation of 2.21 J/m² for this one", "CaMnO₃ ends, before relaxing and in one cell of its face, in Mn₂O₂, O₂ at 0.5 Å, Ca₂O₂ at 2.1 Å", "Bi₂GeO₅ ends, before relaxing and in one cell of its face, in O₂, Bi₂ at 1.3 Å, O₂ at 2.4 Å (the cut goes through a plane of O₄, and leaves it partly filled, with O₂)", "the potential has no spin, and was given Ge in place of Mn"], "other_endings": ["in the same DFT with CaMnO₃ ending in Ca₂O₂, Mn₂O₂ at 1.7 Å, O₂ at 2.1 Å, which ranks 1.48 J/m² behind: valence offset −0.56 eV, conduction offset +0.96 eV, dipole −1.13 eV and work of separation 1.49 J/m², with a bare ionisation energy of 4.95 eV for CaMnO₃ and O–Ca nearest across (its joined cell's furthest atom, of O, moved 1.26 Å; less sure, for a field in a slab, next to no gap in the joined cell, states deep in a bare slab's gap, a rearranged joined cell, a rearranged bare slab and a slab that may have changed form)"], "bonding": "shortest distance across 1.89 Å (O–Mn, the film's atom first); contacts within 1.17 times their covalent radii and 0.7 Å of both atoms' shortest: O–Mn 7.2 per nm² at 1.89–1.90 Å, Bi–O 7.2 per nm² at 2.37–2.39 Å", "magnetism": ["bulk CaMnO₃ is antiferromagnetic, with 2.7 µB on Mn, which came lowest from 4 collinear starts in VASP's r²SCAN before it was relaxed, by 2 meV for each magnetic atom; longer and non-collinear orders weren't tried, and the real crystal's may differ", "in our DFT code's spheres, which differ from VASP's, its magnetic atoms nearest the interface have 2.4 µB on Mn, against 2.4 µB on Mn at the bare face; inside the slab they have 2.4 µB on Mn", "CaMnO₃'s cells are counted as magnetic ones, and its slab's moments needn't cancel", "with spins started as in the bulk, the joined cell has 0.0 µB, and its parts 0.0"], "moments_of_the_structures_atoms_bohr_magnetons": [-0.0, -0.0, -0.04, -0.04, -0.05, -0.05, -2.43, -2.43, -0.03, -0.03, 0.0, 0.0, -0.0, -0.0, 0.04, 0.04, 2.44, 2.44, 0.04, 0.04, -0.0, -0.0, 0.0, 0.0, -0.05, -0.05, -2.44, -2.44, -0.05, -0.05, 0.0, 0.0, 0.0, 0.0, 0.05, 0.05, 2.44, 2.44, 0.05, 0.05, -0.0, -0.0, -0.0, -0.0, -0.05, -0.05, -2.43, -2.43, -0.05, -0.05, 0.0, 0.0, 0.01, 0.01, 0.06, 0.06, 2.44, 2.45, 0.02, 0.02, -0.0, 0.0, 0.0, 0.0, 0.0, 0.0, -0.0, 0.0, 0.0, 0.0, 0.0, 0.0, -0.0, -0.0, 0.0, 0.0, 0.0, 0.0, -0.0, 0.0, -0.0, 0.0, -0.0, -0.0, -0.0, -0.0, -0.0, -0.0, 0.0, -0.0, -0.0, 0.0, -0.0, 0.0, 0.0, -0.0, -0.0, -0.0, 0.0, 0.0, -0.0, 0.0, 0.0, -0.0, 0.01, 0.01, 0.01, 0.01], "structure": {"cell_A": [[5.243, 0.0, 0.0], [0.0, 5.281, 0.0], [0.0, 0.0, 57.6]], "symbols": "Ca Ca O O O O Mn Mn O O Ca Ca O O O O Mn Mn O O Ca Ca O O O O Mn Mn O O Ca Ca O O O O Mn Mn O O Ca Ca O O O O Mn Mn O O Ca Ca O O O O Mn Mn O O O O Bi Bi O O Ge Ge O O O O Bi Bi O O O O Bi Bi O O Ge Ge O O O O Bi Bi O O O O Bi Bi O O Ge Ge O O O O Bi Bi O O", "substrate_atoms": 60, "positions_from_the_learned_potential_A": [[2.57, 5.1, 6.78], [0.06, 2.46, 6.78], [2.39, 2.7, 6.62], [0.23, 0.06, 6.62], [3.72, 1.11, 8.28], [4.14, 3.76, 8.28], [2.63, 2.64, 8.47], [5.24, 5.28, 8.47], [1.52, 4.17, 8.73], [1.1, 1.53, 8.73], [2.59, 0.19, 10.37], [0.03, 2.83, 10.37], [2.96, 2.58, 10.36], [4.91, 5.22, 10.36], [1.1, 1.53, 11.96], [1.52, 4.17, 11.96], [0.0, 0.0, 12.22], [2.62, 2.64, 12.22], [4.14, 3.75, 12.48], [3.72, 1.11, 12.48], [2.66, 5.07, 14.07], [5.2, 2.43, 14.07], [2.27, 2.69, 14.07], [0.35, 0.05, 14.07], [3.72, 1.11, 15.66], [4.14, 3.75, 15.66], [2.62, 2.64, 15.93], [0.0, 0.0, 15.93], [1.52, 4.17, 16.19], [1.1, 1.53, 16.19], [2.58, 0.21, 17.78], [0.04, 2.85, 17.78], [2.97, 2.59, 17.78], [4.89, 5.23, 17.78], [1.1, 1.53, 19.37], [1.52, 4.17, 19.37], [0.0, 0.0, 19.63], [2.62, 2.64, 19.63], [4.14, 3.75, 19.89], [3.72, 1.11, 19.89], [2.66, 5.07, 21.48], [5.2, 2.43, 21.48], [2.27, 2.69, 21.48], [0.35, 0.05, 21.48], [3.75, 1.12, 23.08], [4.12, 3.76, 23.08], [2.62, 2.62, 23.35], [5.24, 5.26, 23.35], [1.49, 4.12, 23.6], [1.13, 1.48, 23.6], [2.58, 0.16, 25.21], [0.04, 2.8, 25.21], [2.98, 2.56, 25.2], [4.89, 5.19, 25.2], [1.12, 1.47, 26.79], [1.5, 4.11, 26.81], [5.24, 0.01, 27.05], [2.62, 2.65, 27.06], [4.16, 3.7, 27.3], [3.7, 1.06, 27.29], [4.22, 4.71, 50.97], [1.6, 3.33, 50.98], [2.34, 5.07, 50.14], [4.96, 2.98, 50.14], [0.53, 4.42, 48.61], [3.15, 3.61, 48.61], [2.55, 2.43, 47.51], [5.18, 0.33, 47.51], [0.92, 1.8, 47.82], [3.54, 0.96, 47.82], [2.67, 2.89, 45.84], [0.05, 5.15, 45.83], [5.11, 2.8, 44.82], [2.48, 5.24, 44.83], [1.24, 3.98, 43.54], [3.86, 4.05, 43.54], [3.86, 1.41, 43.46], [1.24, 1.34, 43.46], [2.48, 2.59, 42.17], [5.11, 0.16, 42.17], [0.21, 2.32, 41.04], [2.83, 0.43, 41.04], [2.53, 5.02, 39.48], [5.15, 3.01, 39.48], [0.8, 4.57, 39.48], [3.42, 3.46, 39.48], [2.83, 0.43, 37.92], [0.2, 2.32, 37.92], [5.11, 0.16, 36.79], [2.48, 2.6, 36.79], [1.24, 1.34, 35.51], [3.86, 1.41, 35.51], [3.86, 4.05, 35.42], [1.24, 3.98, 35.42], [2.48, 5.23, 34.14], [5.11, 2.8, 34.14], [5.17, 5.2, 33.18], [2.71, 2.82, 33.17], [2.62, 2.7, 31.44], [5.23, 0.04, 31.45], [1.39, 1.24, 31.06], [3.96, 1.39, 30.92], [3.91, 4.03, 30.85], [1.24, 3.89, 30.99], [0.03, 2.88, 29.26], [2.58, 0.23, 29.27], [2.36, 2.53, 28.92], [0.27, 5.19, 28.91]], "relaxed_positions_A": [[2.57, 5.1, 6.78], [0.06, 2.46, 6.78], [2.39, 2.7, 6.62], [0.23, 0.06, 6.62], [3.72, 1.11, 8.28], [4.14, 3.76, 8.28], [2.63, 2.64, 8.47], [5.24, 5.28, 8.47], [1.52, 4.17, 8.73], [1.1, 1.53, 8.73], [2.59, 0.19, 10.37], [0.03, 2.83, 10.37], [2.96, 2.58, 10.36], [4.91, 5.22, 10.36], [1.1, 1.53, 11.96], [1.52, 4.17, 11.96], [0.0, 0.0, 12.22], [2.62, 2.64, 12.22], [4.14, 3.75, 12.48], [3.72, 1.11, 12.48], [2.66, 5.07, 14.07], [5.2, 2.43, 14.07], [2.27, 2.69, 14.07], [0.35, 0.05, 14.07], [3.72, 1.11, 15.66], [4.14, 3.75, 15.66], [2.62, 2.64, 15.93], [0.0, 0.0, 15.93], [1.52, 4.17, 16.19], [1.1, 1.53, 16.19], [2.58, 0.21, 17.78], [0.04, 2.85, 17.78], [2.97, 2.59, 17.78], [4.89, 5.23, 17.78], [1.1, 1.53, 19.37], [1.52, 4.17, 19.37], [0.0, 0.0, 19.63], [2.62, 2.64, 19.63], [4.14, 3.75, 19.89], [3.72, 1.11, 19.89], [2.66, 5.07, 21.48], [5.2, 2.43, 21.48], [2.27, 2.69, 21.48], [0.35, 0.05, 21.48], [3.73, 1.1, 23.07], [4.14, 3.74, 23.07], [2.62, 2.63, 23.34], [5.24, 5.27, 23.34], [1.51, 4.15, 23.6], [1.11, 1.51, 23.6], [2.57, 0.18, 25.2], [0.05, 2.82, 25.2], [2.97, 2.57, 25.19], [4.89, 5.21, 25.19], [1.1, 1.49, 26.8], [1.52, 4.13, 26.81], [5.23, 0.01, 27.04], [2.63, 2.64, 27.04], [4.18, 3.69, 27.29], [3.68, 1.04, 27.28], [4.23, 4.72, 50.95], [1.61, 3.34, 50.95], [2.35, 5.07, 50.11], [4.97, 2.98, 50.11], [0.53, 4.43, 48.58], [3.16, 3.61, 48.58], [2.56, 2.43, 47.48], [5.18, 0.33, 47.48], [0.92, 1.8, 47.79], [3.55, 0.96, 47.79], [2.68, 2.89, 45.81], [0.05, 5.15, 45.81], [5.11, 2.8, 44.8], [2.49, 5.24, 44.8], [1.25, 3.98, 43.52], [3.87, 4.05, 43.52], [3.87, 1.41, 43.43], [1.24, 1.34, 43.43], [2.49, 2.59, 42.15], [5.11, 0.16, 42.15], [0.21, 2.32, 41.01], [2.83, 0.43, 41.01], [2.54, 5.02, 39.46], [5.16, 3.02, 39.45], [0.81, 4.57, 39.46], [3.43, 3.47, 39.45], [2.84, 0.44, 37.9], [0.21, 2.32, 37.89], [5.11, 0.16, 36.76], [2.49, 2.6, 36.76], [1.25, 1.34, 35.48], [3.87, 1.41, 35.48], [3.87, 4.05, 35.39], [1.24, 3.98, 35.39], [2.49, 5.23, 34.11], [5.11, 2.8, 34.11], [5.17, 5.21, 33.16], [2.7, 2.82, 33.15], [2.63, 2.7, 31.42], [5.23, 0.04, 31.42], [1.41, 1.22, 31.04], [3.98, 1.4, 30.89], [3.9, 4.04, 30.82], [1.22, 3.88, 30.97], [0.03, 2.87, 29.23], [2.57, 0.23, 29.24], [2.36, 2.54, 28.92], [0.26, 5.2, 28.91]], "largest_force_eV_per_A": 0.032}, "notes_on_the_results": {"warnings": ["Alone, the slab of CaMnO₃ has states deep in its gap, as a face that isn't fully reconstructed does. Its bare levels, the dipole and the work may therefore be far from a real surface's, and so may the line-up where the crystals hardly bond.", "Bi₂GeO₅'s bare levels, and so the dipole, are those of its partly filled plane, and may be far from a real surface's. So may the line-up, where the crystals hardly bond.", "The joined cell has rearranged, moving an atom of O in Bi₂GeO₅ by 2.5 Å, and another search could end elsewhere.", "Alone, the slab of Bi₂GeO₅ has rearranged, moving an atom of O by 2.8 Å, much as in the joined cell. Its bare levels are that slab's, and the work is measured against it.", "In the joined cell, through much of the slab of Bi₂GeO₅, some distances between neighbours have changed by about 0.4 Å beyond any strain, so it may no longer have the structure that is named.", "The comparison with measurements had no search of the whole zone, and took every spin–orbit shift from r²SCAN, so it doesn't test how the edges of Bi₂GeO₅ are found here."]}, "run_times": ["structure search with the learned potential PET-MAD and D3 (108 atoms): 429 s on 16 vCPUs (AMD EPYC).", "r²SCAN+rVV10 potentials and edges of a bulk crystal in our DFT code, 2 runs (16 to 20 atoms): 11 to 19 s each on 16 vCPUs (AMD EPYC).", "HSE06 band edges of a bulk crystal in our DFT code, 2 runs (16 to 20 atoms): 27 to 34 s each on 16 vCPUs (AMD EPYC, Intel Xeon).", "r²SCAN+rVV10 relaxation of a slab in our DFT code, 5 runs (48 to 108 atoms): 114 to 961 s each on 16 vCPUs (AMD EPYC, Intel Xeon).", "r²SCAN+rVV10 single point of a slab in our DFT code, 5 runs (48 to 108 atoms): 23 to 304 s each on 16 vCPUs (AMD EPYC, Intel Xeon).", "HSE06 band edges of CaMnO₃, at listed points and over the zone, in our DFT code (20 atoms): 33 s on 16 vCPUs (AMD EPYC).", "HSE06 band edges of Bi₂GeO₅, at listed points and over the zone, in our DFT code (16 atoms): 24 s on 16 vCPUs (Intel Xeon).", "HSE06 band edges of Bi₂GeO₅ over the zone, without and with spin–orbit coupling, each started from r²SCAN, in our DFT code (16 atoms): 368 s on 16 vCPUs (Intel Xeon)."]}